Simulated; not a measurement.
{"material": "Pnma Mg₂SiO₄(010) on Ia-3 Sc₂O₃(100)", "family": "junctions of semiconductors and insulators", "design": {"substrate": "Sc2O3", "film": "Mg2SiO4", "fit": 1}, "method": "One abrupt interface between two stoichiometric slabs in vacuum, at 0 K, with the film strained to the substrate. Indices are on the axes of each space group's standard setting. Each crystal was relaxed beforehand in r²SCAN+rVV10 in VASP. The learned potential PET-MAD ranked its faces and endings, and with D3 chose the arrangement, and but for magnetic metals and some other magnets set the film's thinning and inner displacements and each slab's far face, which DFT holds as they are. r²SCAN+rVV10 in our DFT code (PAW, 480 eV, dipole correction) relaxed up to 6 Å on each side of the interface, and the same atoms of each slab alone, for up to three pairs of endings. The values are those of the pair with the highest work of separation less the cost of its two cuts, which is the potential's less what the bare slabs gain in DFT. Band edges are those of the unstrained bulk crystals in HSE06, plus any spin–orbit shift from r²SCAN in VASP, lined up by the atoms' potentials in each slab's middle, and followed to the interface along any field there.", "check_against_measurements": {"summary": "The valence offsets were compared with published measurements on 103 pairs, whatever face was measured, and the conduction offsets on 40, many of them derived from measured gaps. They were 0.91 and 0.93 eV off (root mean square). Half of the valence offsets were within 0.38 eV, but 19 missed by over 1 eV, and the worst by 3.9 eV. Sorted afterwards, those with a face that is said to be made neutral by a partly filled plane, or with a warning of a field, did no better than predicting no change, and those with a gap of over 6 eV were about 1.2 eV off. The work and the dipole are unchecked. About a fifth of the library was added after this comparison: most of its magnets, ordered alloys and semimetals, every crystal of over 24 atoms, and those with Pr, Nd or a noble gas.", "properties": {"valence offset": {"bar": "missed, with a mean error in a change of 0.92 eV, against a bar of 0.35 and 1.76 for predicting no change", "least_change_taken_as_resolved": "0.95 eV"}, "conduction offset": {"bar": "missed, with a mean error in a change of 0.70 eV, against a bar of 0.35 and 1.42 for predicting no change", "least_change_taken_as_resolved": "0.95 eV"}}}, "warnings": ["Only those faces of Sc₂O₃ that have small cells were tried, so it may have one of lower energy.", "Only those faces of Mg₂SiO₄ that have small cells were tried, so it may have one of lower energy.", "Nothing tests how far the two crystals would react in time, or whether this interface could be grown. Other faces, endings or oxygen contents can give very different values."], "caution": "Some of these results are doubtful; see the notes after them.", "substrate": {"formula": "Sc2O3", "space_group": "Ia-3", "lattice_lengths_A": [9.841, 9.841, 9.841], "face": "(100)", "cells_in_the_ending": 1, "outer_planes_before_relaxing": "O, Sc₂ at 1.2 Å, Sc₂ at 1.5 Å, O₇ at 2.3 Å (the cut goes through a plane of O₈, and leaves it partly filled, with O)", "on_the_relaxed_bare_face": "each element's outermost atom lies at a depth of 0.0 Å for O and 1.2 Å for Sc", "hse06_gap_eV": 5.69, "r2scan_rvv10_gap_without_spin_orbit_coupling_eV": 4.42, "spin_orbit_coupling_included": false, "bare_ionisation_energy_eV": 6.22, "bare_electron_affinity_eV": 0.53}, "film": {"formula": "Mg2SiO4", "space_group": "Pnma", "lattice_lengths_A": [10.116, 5.941, 4.739], "face": "(010)", "cells_in_the_ending": 1, "outer_planes_before_relaxing": "MgO₂, Mg₂Si₂O₄ at 1.5 Å, Mg₂O₂ at 2.9 Å (the cut goes through a plane of Mg₂O₄, and leaves it partly filled, with MgO₂)", "on_the_relaxed_bare_face": "each element's outermost atom lies at a depth of 0.0 Å for O, 0.1 Å for Mg and 1.2 Å for Si", "note": "The lattice lengths are the unstrained crystal's, and the bare levels the strained film's.", "hse06_gap_eV": 6.78, "r2scan_rvv10_gap_without_spin_orbit_coupling_eV": 5.67, "spin_orbit_coupling_included": false, "bare_ionisation_energy_eV": 7.79, "bare_electron_affinity_eV": 1.0}, "fit": "2 cells of Mg₂SiO₄(010) on 1 of Sc₂O₃(100), with [001] along [001], in 96.9 Å² and 356 atoms; the film is strained by +3.8% and −2.7% in the plane and +0.0% along its normal", "values": {"valence_offset_eV": -1.0, "conduction_offset_eV": 0.09, "work_of_separation_J_per_m2": 2.39, "shortest_distance_across_A": 1.93, "interface_dipole_eV": 0.56, "alignment": "between types I and II, as the two conduction edges are nearly level"}, "standard_errors": {}, "definitions": {"valence_offset_eV": "The film's valence edge less the substrate's.", "conduction_offset_eV": "The film's conduction edge less the substrate's.", "work_of_separation_J_per_m2": "The energy to part the interface into two relaxed slabs, with the film still strained.", "shortest_distance_across_A": "The shortest distance between an atom of the substrate and one of the film.", "interface_dipole_eV": "How far joining raises the film's levels against the substrate's, from where a common vacuum level puts them."}, "search": ["the learned potential PET-MAD, with D3's dispersion, relaxed 96 placings of 2 pairs of endings, and has a work of separation of 2.48 J/m² for this one", "Sc₂O₃ ends, before relaxing and in one cell of its face, in O, Sc₂ at 1.2 Å, Sc₂ at 1.5 Å, O₇ at 2.3 Å (the cut goes through a plane of O₈, and leaves it partly filled, with O)", "Mg₂SiO₄ ends, before relaxing and in one cell of its face, in MgO₂, Mg₂Si₂O₄ at 1.5 Å, Mg₂O₂ at 2.9 Å (the cut goes through a plane of Mg₂O₄, and leaves it partly filled, with MgO₂)"], "other_endings": ["in the same DFT with Sc₂O₃ ending in O₂, Sc₂ at 1.2 Å, Sc₂ at 1.5 Å, O₆ at 2.3 Å (the cut goes through a plane of O₈, and leaves it partly filled, with O₂), which ranks 0.58 J/m² behind: valence offset −0.22 eV, conduction offset +0.88 eV, dipole −0.34 eV and work of separation 1.70 J/m², with a bare ionisation energy of 7.90 eV for Sc₂O₃ and Mg–O nearest across (its joined cell's furthest atom, of O, moved 3.04 Å; less sure, for a rearranged joined cell)"], "bonding": "shortest distance across 1.93 Å (Mg–O, the film's atom first); contacts within 1.17 times their covalent radii and 0.7 Å of both atoms' shortest: Mg–O 7.2 per nm² at 1.93–2.18 Å, O–Sc 8.3 per nm² at 2.08–2.38 Å", "structure": {"cell_A": [[9.841, 0.0, 0.0], [0.0, 9.841, 0.0], [0.0, 0.0, 56.0]], "symbols": "O Sc Sc Sc Sc O O O O O O O O O O O Sc Sc Sc Sc Sc Sc Sc Sc O O O O O O O O O O O O Sc Sc Sc Sc Sc Sc Sc Sc O O O O O O O O O O O O Sc Sc Sc Sc Sc Sc Sc Sc O O O O O O O O O O O O Sc Sc Sc Sc Sc Sc Sc Sc O O O O O O O O O O O O Sc Sc Sc Sc Sc Sc Sc Sc O O O O O O O O O O O O Sc Sc Sc Sc Sc Sc Sc Sc O O O O O O O O O O O O Sc Sc Sc Sc Sc Sc Sc Sc O O O O O O O O O O O Sc Sc Sc Sc O Mg O O Mg Mg Si Si O O O O O O Mg Mg O O Mg Mg Si Si O O O O O O Mg Mg O O Mg Mg Si Si O O O O O O Mg Mg O O Mg Mg Si Si O O O O O O Mg Mg O O Mg Mg Si Si O O O O O O Mg Mg O O Mg Mg Si Si O O O O O O Mg Mg O O Mg Mg Si Si O O O O O O Mg Mg O O Mg Mg Si Si O O O O O O Mg Mg O O Mg Mg Si Si O O O O O O Mg Mg O O Mg Mg Si Si O O O O O O Mg Mg O O Mg Mg Si Si O O O O O O Mg Mg O O Mg Mg Si Si O O O O O O Mg Mg O O Mg Mg Si Si O O O O O O Mg Mg O O Mg Mg Si Si O O O O O O Mg", "substrate_atoms": 160, "positions_from_the_learned_potential_A": [[8.39, 6.14, 7.08], [4.57, 7.18, 8.27], [9.37, 7.32, 8.24], [2.41, 0.12, 8.6], [7.64, 4.93, 8.46], [1.34, 8.16, 8.79], [8.88, 3.5, 9.15], [6.15, 6.56, 9.06], [3.66, 1.53, 9.09], [3.5, 5.94, 9.18], [8.45, 8.69, 9.24], [6.58, 0.97, 9.28], [6.22, 3.91, 9.54], [1.18, 1.06, 9.7], [8.75, 6.11, 9.74], [3.91, 8.7, 9.3], [7.35, 7.49, 10.54], [7.42, 2.4, 10.25], [2.57, 2.32, 10.58], [2.43, 7.29, 10.47], [5.1, 0.45, 10.29], [9.69, 4.53, 10.64], [9.76, 9.53, 10.53], [5.03, 5.15, 10.48], [8.8, 1.18, 11.46], [3.89, 3.72, 11.42], [5.93, 8.7, 11.42], [1.1, 6.07, 11.39], [3.43, 1.04, 11.79], [1.53, 8.73, 11.7], [6.45, 6.02, 11.77], [8.31, 3.84, 11.84], [3.75, 6.43, 11.85], [6.11, 1.56, 11.85], [8.65, 8.36, 11.94], [1.2, 3.4, 11.75], [2.49, 4.91, 12.57], [7.33, 0.06, 12.59], [9.48, 2.44, 12.94], [0.35, 7.39, 12.94], [5.26, 7.39, 12.92], [4.62, 2.43, 12.94], [7.37, 4.92, 13.3], [2.47, 9.83, 13.27], [6.09, 3.4, 13.99], [3.75, 8.32, 13.99], [1.17, 1.52, 13.99], [8.67, 6.44, 13.99], [6.44, 8.78, 14.09], [8.32, 1.07, 14.09], [3.4, 3.85, 14.09], [1.52, 5.99, 14.09], [1.07, 8.67, 14.45], [5.99, 6.09, 14.45], [3.85, 1.17, 14.45], [8.78, 3.75, 14.45], [2.46, 2.46, 15.38], [2.46, 7.38, 15.38], [7.38, 7.38, 15.38], [7.38, 2.46, 15.38], [0.0, 5.27, 15.38], [4.92, 9.49, 15.38], [4.92, 4.57, 15.38], [0.0, 0.35, 15.38], [3.85, 6.09, 16.32], [8.78, 8.67, 16.32], [1.07, 3.75, 16.32], [5.99, 1.17, 16.32], [8.32, 5.99, 16.67], [6.44, 3.85, 16.67], [1.52, 1.07, 16.67], [3.4, 8.78, 16.67], [8.67, 1.52, 16.78], [1.17, 6.44, 16.78], [3.75, 3.4, 16.78], [6.09, 8.32, 16.78], [7.38, 0.0, 17.49], [2.46, 4.92, 17.49], [4.57, 7.38, 17.84], [5.27, 2.46, 17.84], [0.35, 2.46, 17.84], [9.49, 7.38, 17.84], [2.46, 0.0, 18.2], [7.38, 4.92, 18.2], [1.17, 8.32, 18.91], [8.67, 3.4, 18.91], [6.09, 6.44, 18.91], [3.75, 1.52, 18.91], [1.52, 3.85, 19.01], [3.4, 5.99, 19.01], [8.32, 8.78, 19.01], [6.44, 1.07, 19.01], [5.99, 3.75, 19.37], [1.07, 1.17, 19.37], [8.78, 6.09, 19.37], [3.85, 8.67, 19.37], [7.38, 7.38, 20.3], [7.38, 2.46, 20.3], [2.46, 2.46, 20.3], [2.46, 7.38, 20.3], [4.92, 0.35, 20.3], [0.0, 4.57, 20.3], [0.0, 9.49, 20.3], [4.92, 5.27, 20.3], [8.78, 1.17, 21.24], [3.85, 3.75, 21.24], [5.99, 8.67, 21.24], [1.07, 6.09, 21.24], [3.4, 1.07, 21.6], [1.52, 8.78, 21.6], [6.44, 5.99, 21.6], [8.32, 3.85, 21.6], [3.75, 6.44, 21.7], [6.09, 1.52, 21.7], [8.67, 8.32, 21.7], [1.17, 3.4, 21.7], [2.48, 4.9, 22.39], [7.38, 0.02, 22.4], [9.5, 2.44, 22.74], [0.35, 7.4, 22.76], [5.24, 7.4, 22.75], [4.58, 2.48, 22.77], [7.37, 4.94, 23.12], [2.46, 0.0, 23.09], [6.11, 3.45, 23.79], [3.73, 8.32, 23.8], [1.19, 1.51, 23.75], [8.67, 6.45, 24.02], [6.44, 8.79, 23.94], [8.31, 1.08, 23.91], [3.41, 3.85, 23.93], [1.56, 6.0, 23.87], [1.02, 8.66, 24.25], [5.96, 6.14, 24.3], [3.89, 1.17, 24.25], [8.81, 3.76, 24.25], [2.53, 2.38, 25.24], [2.43, 7.44, 25.28], [7.25, 7.5, 25.19], [7.43, 2.52, 25.18], [0.2, 5.2, 25.05], [4.81, 9.49, 25.27], [4.86, 4.62, 25.25], [0.02, 0.36, 25.2], [3.7, 6.0, 26.22], [8.73, 8.67, 26.31], [1.19, 3.77, 26.12], [6.01, 1.17, 26.2], [6.48, 3.92, 26.42], [1.43, 1.11, 26.34], [3.39, 8.75, 26.42], [8.71, 1.6, 26.55], [0.91, 6.43, 26.52], [3.82, 3.33, 26.68], [6.06, 8.33, 26.63], [7.38, 0.03, 27.24], [2.24, 4.96, 27.47], [5.51, 2.65, 27.5], [0.53, 2.42, 27.56], [0.64, 4.35, 28.75], [8.37, 8.91, 48.8], [8.18, 1.08, 48.67], [7.35, 7.06, 48.92], [1.4, 0.87, 47.21], [8.57, 5.66, 47.57], [8.55, 2.35, 47.68], [6.48, 7.47, 47.62], [7.12, 8.96, 47.31], [7.89, 3.84, 47.86], [0.31, 2.44, 47.53], [9.76, 7.56, 47.7], [7.2, 6.64, 46.37], [7.7, 1.92, 46.27], [6.37, 3.56, 46.34], [8.62, 8.3, 46.03], [0.14, 0.11, 45.85], [9.77, 5.1, 45.94], [6.26, 6.12, 44.6], [8.66, 1.28, 44.62], [9.07, 4.35, 44.65], [0.92, 9.25, 44.59], [0.17, 7.77, 44.61], [9.84, 2.9, 44.62], [7.44, 4.35, 44.66], [7.46, 9.21, 44.58], [9.76, 5.05, 43.31], [0.2, 0.12, 43.31], [8.68, 8.35, 43.13], [6.22, 3.43, 43.13], [7.59, 1.81, 42.94], [7.32, 6.74, 42.94], [1.24, 0.71, 41.64], [8.73, 5.62, 41.64], [8.32, 2.5, 41.64], [6.58, 7.42, 41.64], [7.31, 8.9, 41.64], [7.56, 3.98, 41.64], [0.1, 2.56, 41.64], [0.03, 7.44, 41.64], [7.32, 6.74, 40.34], [7.59, 1.8, 40.35], [6.22, 3.43, 40.16], [8.68, 8.35, 40.16], [0.19, 0.12, 39.97], [9.76, 5.05, 39.97], [6.28, 6.14, 38.67], [8.63, 1.23, 38.67], [9.04, 4.35, 38.67], [0.94, 9.28, 38.67], [0.2, 7.79, 38.67], [9.8, 2.88, 38.67], [7.41, 4.3, 38.67], [7.49, 9.25, 38.67], [9.76, 5.05, 37.37], [0.2, 0.12, 37.37], [8.68, 8.35, 37.19], [6.22, 3.43, 37.19], [7.59, 1.81, 37.0], [7.32, 6.74, 37.0], [1.24, 0.71, 35.7], [8.73, 5.62, 35.7], [8.32, 2.5, 35.7], [6.58, 7.42, 35.7], [7.31, 8.9, 35.7], [7.56, 3.98, 35.7], [0.1, 2.56, 35.7], [0.03, 7.44, 35.7], [7.32, 6.74, 34.4], [7.59, 1.8, 34.41], [6.22, 3.43, 34.22], [8.68, 8.35, 34.22], [0.19, 0.12, 34.03], [9.76, 5.05, 34.03], [6.39, 6.19, 32.62], [8.61, 1.23, 32.71], [9.07, 4.34, 32.71], [0.91, 9.25, 32.76], [0.2, 7.77, 32.72], [9.76, 2.87, 32.7], [7.44, 4.35, 32.71], [7.47, 9.2, 32.69], [9.81, 5.12, 31.45], [0.16, 0.09, 31.48], [8.81, 8.28, 31.06], [6.27, 3.48, 31.21], [7.42, 1.72, 31.12], [7.44, 6.81, 30.88], [1.33, 0.78, 30.04], [8.94, 5.31, 29.59], [8.07, 2.28, 29.71], [6.9, 7.27, 29.38], [7.23, 8.9, 29.33], [7.65, 3.84, 29.77], [9.58, 1.84, 29.44], [0.28, 7.5, 29.54], [7.88, 6.51, 28.33], [7.09, 1.57, 28.61], [9.49, 7.41, 27.6], [3.45, 8.91, 48.8], [3.26, 1.08, 48.67], [2.43, 7.06, 48.92], [6.32, 0.87, 47.21], [3.65, 5.66, 47.57], [3.63, 2.35, 47.68], [1.56, 7.47, 47.62], [2.2, 8.96, 47.31], [2.97, 3.84, 47.86], [5.23, 2.44, 47.53], [4.84, 7.56, 47.7], [2.28, 6.64, 46.37], [2.78, 1.92, 46.27], [1.45, 3.56, 46.34], [3.7, 8.3, 46.03], [5.06, 0.11, 45.85], [4.85, 5.1, 45.94], [1.34, 6.12, 44.6], [3.74, 1.28, 44.62], [4.15, 4.35, 44.65], [5.84, 9.25, 44.59], [5.09, 7.77, 44.61], [4.92, 2.9, 44.62], [2.52, 4.35, 44.66], [2.54, 9.21, 44.58], [4.84, 5.05, 43.31], [5.12, 0.12, 43.31], [3.76, 8.35, 43.13], [1.3, 3.43, 43.13], [2.67, 1.81, 42.94], [2.4, 6.74, 42.94], [6.16, 0.71, 41.64], [3.81, 5.62, 41.64], [3.4, 2.5, 41.64], [1.66, 7.42, 41.64], [2.39, 8.9, 41.64], [2.64, 3.98, 41.64], [5.03, 2.56, 41.64], [4.95, 7.44, 41.64], [2.4, 6.74, 40.34], [2.67, 1.8, 40.35], [1.3, 3.43, 40.16], [3.76, 8.35, 40.16], [5.12, 0.12, 39.97], [4.84, 5.05, 39.97], [1.35, 6.14, 38.67], [3.7, 1.23, 38.67], [4.12, 4.35, 38.67], [5.86, 9.28, 38.67], [5.13, 7.79, 38.67], [4.88, 2.88, 38.67], [2.49, 4.3, 38.67], [2.57, 9.25, 38.67], [4.84, 5.05, 37.37], [5.12, 0.12, 37.37], [3.76, 8.35, 37.19], [1.3, 3.43, 37.19], [2.67, 1.81, 37.0], [2.4, 6.74, 37.0], [6.16, 0.71, 35.7], [3.81, 5.62, 35.7], [3.4, 2.5, 35.7], [1.66, 7.42, 35.7], [2.39, 8.9, 35.7], [2.64, 3.98, 35.7], [5.03, 2.56, 35.7], [4.95, 7.44, 35.7], [2.4, 6.74, 34.4], [2.67, 1.8, 34.41], [1.3, 3.43, 34.22], [3.76, 8.35, 34.22], [5.12, 0.12, 34.03], [4.84, 5.05, 34.03], [1.37, 6.15, 32.74], [3.65, 1.31, 32.7], [4.15, 4.38, 32.72], [5.85, 9.24, 32.76], [5.1, 7.76, 32.71], [4.88, 2.89, 32.69], [2.53, 4.4, 32.65], [2.54, 9.29, 32.77], [5.0, 5.08, 31.49], [5.02, 0.08, 31.51], [3.67, 8.47, 31.33], [1.37, 3.9, 30.71], [2.58, 2.07, 31.09], [2.51, 6.8, 31.1], [6.09, 0.62, 30.03], [3.99, 5.8, 30.01], [3.3, 2.52, 29.67], [1.89, 7.52, 29.72], [2.46, 9.02, 29.86], [3.14, 4.14, 29.55], [4.88, 2.21, 29.57], [5.3, 7.03, 29.22], [2.74, 6.7, 28.61], [2.29, 1.84, 28.63], [4.38, 7.46, 27.47]], "relaxed_positions_A": [[8.39, 6.14, 7.08], [4.57, 7.18, 8.27], [9.37, 7.32, 8.24], [2.41, 0.12, 8.6], [7.64, 4.93, 8.46], [1.34, 8.16, 8.79], [8.88, 3.5, 9.15], [6.15, 6.56, 9.06], [3.66, 1.53, 9.09], [3.5, 5.94, 9.18], [8.45, 8.69, 9.24], [6.58, 0.97, 9.28], [6.22, 3.91, 9.54], [1.18, 1.06, 9.7], [8.75, 6.11, 9.74], [3.91, 8.7, 9.3], [7.35, 7.49, 10.54], [7.42, 2.4, 10.25], [2.57, 2.32, 10.58], [2.43, 7.29, 10.47], [5.1, 0.45, 10.29], [9.69, 4.53, 10.64], [9.76, 9.53, 10.53], [5.03, 5.15, 10.48], [8.8, 1.18, 11.46], [3.89, 3.72, 11.42], [5.93, 8.7, 11.42], [1.1, 6.07, 11.39], [3.43, 1.04, 11.79], [1.53, 8.73, 11.7], [6.45, 6.02, 11.77], [8.31, 3.84, 11.84], [3.75, 6.43, 11.85], [6.11, 1.56, 11.85], [8.65, 8.36, 11.94], [1.2, 3.4, 11.75], [2.49, 4.91, 12.57], [7.33, 0.06, 12.59], [9.48, 2.44, 12.94], [0.35, 7.39, 12.94], [5.26, 7.39, 12.92], [4.62, 2.43, 12.94], [7.37, 4.92, 13.3], [2.47, 9.83, 13.27], [6.09, 3.4, 13.99], [3.75, 8.32, 13.99], [1.17, 1.52, 13.99], [8.67, 6.44, 13.99], [6.44, 8.78, 14.09], [8.32, 1.07, 14.09], [3.4, 3.85, 14.09], [1.52, 5.99, 14.09], [1.07, 8.67, 14.45], [5.99, 6.09, 14.45], [3.85, 1.17, 14.45], [8.78, 3.75, 14.45], [2.46, 2.46, 15.38], [2.46, 7.38, 15.38], [7.38, 7.38, 15.38], [7.38, 2.46, 15.38], [0.0, 5.27, 15.38], [4.92, 9.49, 15.38], [4.92, 4.57, 15.38], [0.0, 0.35, 15.38], [3.85, 6.09, 16.32], [8.78, 8.67, 16.32], [1.07, 3.75, 16.32], [5.99, 1.17, 16.32], [8.32, 5.99, 16.67], [6.44, 3.85, 16.67], [1.52, 1.07, 16.67], [3.4, 8.78, 16.67], [8.67, 1.52, 16.78], [1.17, 6.44, 16.78], [3.75, 3.4, 16.78], [6.09, 8.32, 16.78], [7.38, 0.0, 17.49], [2.46, 4.92, 17.49], [4.57, 7.38, 17.84], [5.27, 2.46, 17.84], [0.35, 2.46, 17.84], [9.49, 7.38, 17.84], [2.46, 0.0, 18.2], [7.38, 4.92, 18.2], [1.17, 8.32, 18.91], [8.67, 3.4, 18.91], [6.09, 6.44, 18.91], [3.75, 1.52, 18.91], [1.52, 3.85, 19.01], [3.4, 5.99, 19.01], [8.32, 8.78, 19.01], [6.44, 1.07, 19.01], [5.99, 3.75, 19.37], [1.07, 1.17, 19.37], [8.78, 6.09, 19.37], [3.85, 8.67, 19.37], [7.38, 7.38, 20.3], [7.38, 2.46, 20.3], [2.46, 2.46, 20.3], [2.46, 7.38, 20.3], [4.92, 0.35, 20.3], [0.0, 4.57, 20.3], [0.0, 9.49, 20.3], [4.92, 5.27, 20.3], [8.78, 1.17, 21.24], [3.85, 3.75, 21.24], [5.99, 8.67, 21.24], [1.07, 6.09, 21.24], [3.4, 1.07, 21.6], [1.52, 8.78, 21.6], [6.44, 5.99, 21.6], [8.32, 3.85, 21.6], [3.75, 6.44, 21.7], [6.09, 1.52, 21.7], [8.67, 8.32, 21.7], [1.17, 3.4, 21.7], [2.48, 4.9, 22.39], [7.38, 0.02, 22.4], [9.5, 2.44, 22.74], [0.35, 7.4, 22.77], [5.24, 7.39, 22.76], [4.58, 2.48, 22.77], [7.37, 4.93, 23.13], [2.46, 0.0, 23.1], [6.1, 3.44, 23.79], [3.73, 8.31, 23.81], [1.19, 1.51, 23.76], [8.67, 6.44, 24.03], [6.44, 8.78, 23.94], [8.3, 1.08, 23.91], [3.41, 3.85, 23.93], [1.56, 5.99, 23.87], [1.03, 8.66, 24.25], [5.96, 6.14, 24.31], [3.89, 1.17, 24.25], [8.81, 3.75, 24.25], [2.53, 2.39, 25.25], [2.43, 7.44, 25.29], [7.26, 7.5, 25.2], [7.43, 2.51, 25.18], [0.2, 5.2, 25.06], [4.82, 9.48, 25.27], [4.86, 4.61, 25.27], [0.02, 0.36, 25.2], [3.69, 6.0, 26.23], [8.73, 8.68, 26.3], [1.2, 3.77, 26.12], [6.01, 1.17, 26.2], [6.48, 3.91, 26.42], [1.43, 1.1, 26.34], [3.38, 8.76, 26.42], [8.72, 1.6, 26.55], [0.91, 6.43, 26.52], [3.83, 3.32, 26.67], [6.06, 8.32, 26.63], [7.38, 0.02, 27.26], [2.24, 4.95, 27.49], [5.51, 2.64, 27.51], [0.52, 2.42, 27.56], [0.63, 4.36, 28.75], [8.38, 8.92, 48.82], [8.19, 1.08, 48.69], [7.35, 7.07, 48.94], [1.41, 0.87, 47.23], [8.58, 5.67, 47.58], [8.55, 2.36, 47.7], [6.49, 7.48, 47.63], [7.12, 8.96, 47.33], [7.9, 3.85, 47.88], [0.31, 2.45, 47.55], [9.77, 7.56, 47.72], [7.2, 6.65, 46.39], [7.71, 1.92, 46.29], [6.38, 3.57, 46.35], [8.63, 8.3, 46.04], [0.15, 0.12, 45.86], [9.78, 5.11, 45.96], [6.27, 6.12, 44.62], [8.67, 1.29, 44.64], [9.08, 4.36, 44.66], [0.92, 9.26, 44.6], [0.18, 7.77, 44.62], [9.84, 2.9, 44.64], [7.44, 4.36, 44.68], [7.47, 9.21, 44.59], [9.77, 5.05, 43.33], [0.2, 0.13, 43.33], [8.69, 8.36, 43.14], [6.23, 3.44, 43.14], [7.6, 1.81, 42.96], [7.32, 6.74, 42.96], [1.25, 0.72, 41.66], [8.74, 5.63, 41.66], [8.32, 2.51, 41.66], [6.58, 7.43, 41.66], [7.32, 8.91, 41.66], [7.56, 3.98, 41.66], [0.11, 2.56, 41.66], [0.03, 7.45, 41.66], [7.32, 6.74, 40.36], [7.6, 1.81, 40.36], [6.23, 3.44, 40.17], [8.69, 8.36, 40.17], [0.2, 0.13, 39.99], [9.77, 5.06, 39.99], [6.28, 6.15, 38.69], [8.63, 1.24, 38.69], [9.05, 4.36, 38.69], [0.94, 9.28, 38.69], [0.21, 7.8, 38.69], [9.81, 2.89, 38.69], [7.42, 4.3, 38.69], [7.49, 9.26, 38.69], [9.77, 5.05, 37.39], [0.2, 0.13, 37.39], [8.69, 8.36, 37.2], [6.23, 3.44, 37.2], [7.6, 1.81, 37.02], [7.32, 6.74, 37.02], [1.25, 0.72, 35.72], [8.74, 5.63, 35.72], [8.32, 2.51, 35.72], [6.58, 7.43, 35.72], [7.32, 8.91, 35.72], [7.56, 3.98, 35.72], [0.11, 2.56, 35.72], [0.03, 7.45, 35.72], [7.32, 6.74, 34.42], [7.6, 1.81, 34.42], [6.23, 3.44, 34.23], [8.69, 8.36, 34.24], [0.2, 0.13, 34.05], [9.77, 5.06, 34.05], [6.39, 6.2, 32.64], [8.62, 1.24, 32.73], [9.08, 4.36, 32.72], [0.92, 9.26, 32.77], [0.21, 7.78, 32.73], [9.77, 2.88, 32.69], [7.44, 4.36, 32.72], [7.47, 9.21, 32.69], [9.81, 5.14, 31.46], [0.18, 0.1, 31.49], [8.81, 8.29, 31.09], [6.28, 3.49, 31.23], [7.43, 1.73, 31.13], [7.44, 6.82, 30.87], [1.34, 0.78, 30.05], [8.93, 5.33, 29.61], [8.07, 2.29, 29.71], [6.9, 7.27, 29.38], [7.22, 8.91, 29.32], [7.66, 3.85, 29.77], [9.58, 1.83, 29.44], [0.28, 7.53, 29.54], [7.88, 6.52, 28.32], [7.09, 1.57, 28.6], [9.5, 7.41, 27.6], [3.46, 8.92, 48.82], [3.27, 1.08, 48.69], [2.43, 7.07, 48.94], [6.33, 0.87, 47.23], [3.66, 5.67, 47.58], [3.63, 2.36, 47.7], [1.57, 7.48, 47.63], [2.2, 8.96, 47.33], [2.97, 3.85, 47.88], [5.24, 2.45, 47.55], [4.85, 7.56, 47.72], [2.28, 6.65, 46.39], [2.79, 1.92, 46.29], [1.46, 3.57, 46.35], [3.71, 8.3, 46.04], [5.07, 0.12, 45.86], [4.86, 5.11, 45.96], [1.35, 6.12, 44.62], [3.75, 1.29, 44.64], [4.16, 4.36, 44.66], [5.84, 9.26, 44.6], [5.1, 7.77, 44.62], [4.92, 2.9, 44.64], [2.52, 4.36, 44.68], [2.55, 9.21, 44.59], [4.85, 5.05, 43.33], [5.12, 0.13, 43.33], [3.76, 8.36, 43.14], [1.3, 3.44, 43.14], [2.68, 1.81, 42.96], [2.4, 6.74, 42.96], [6.17, 0.72, 41.66], [3.82, 5.63, 41.66], [3.4, 2.51, 41.66], [1.66, 7.43, 41.66], [2.4, 8.91, 41.66], [2.64, 3.98, 41.66], [5.03, 2.56, 41.66], [4.95, 7.45, 41.66], [2.4, 6.74, 40.36], [2.68, 1.81, 40.36], [1.3, 3.44, 40.17], [3.77, 8.36, 40.17], [5.12, 0.13, 39.99], [4.85, 5.06, 39.99], [1.36, 6.15, 38.69], [3.71, 1.24, 38.69], [4.13, 4.36, 38.69], [5.87, 9.28, 38.69], [5.13, 7.8, 38.69], [4.89, 2.89, 38.69], [2.5, 4.3, 38.69], [2.57, 9.26, 38.69], [4.85, 5.05, 37.39], [5.12, 0.13, 37.39], [3.76, 8.36, 37.2], [1.3, 3.44, 37.2], [2.68, 1.81, 37.02], [2.4, 6.74, 37.02], [6.17, 0.72, 35.72], [3.82, 5.63, 35.72], [3.4, 2.51, 35.72], [1.66, 7.43, 35.72], [2.4, 8.91, 35.72], [2.64, 3.98, 35.72], [5.03, 2.56, 35.72], [4.95, 7.45, 35.72], [2.4, 6.74, 34.42], [2.68, 1.81, 34.42], [1.3, 3.44, 34.23], [3.77, 8.36, 34.24], [5.12, 0.13, 34.05], [4.85, 5.06, 34.05], [1.38, 6.16, 32.77], [3.66, 1.32, 32.73], [4.16, 4.39, 32.74], [5.85, 9.25, 32.78], [5.1, 7.77, 32.72], [4.89, 2.9, 32.7], [2.54, 4.41, 32.66], [2.55, 9.3, 32.78], [5.0, 5.09, 31.5], [5.03, 0.1, 31.52], [3.68, 8.48, 31.35], [1.37, 3.89, 30.75], [2.59, 2.08, 31.09], [2.5, 6.82, 31.11], [6.1, 0.62, 30.04], [3.98, 5.81, 30.03], [3.3, 2.54, 29.67], [1.89, 7.54, 29.72], [2.48, 9.03, 29.86], [3.13, 4.16, 29.55], [4.88, 2.22, 29.58], [5.3, 7.03, 29.23], [2.72, 6.7, 28.61], [2.29, 1.86, 28.63], [4.38, 7.46, 27.48]], "largest_force_eV_per_A": 0.017}, "notes_on_the_results": {"warnings": ["Sc₂O₃'s bare levels, and so the dipole, are those of its partly filled plane, and may be far from a real surface's. So may the line-up, where the crystals hardly bond.", "Mg₂SiO₄'s bare levels, and so the dipole, are those of its partly filled plane, and may be far from a real surface's. So may the line-up, where the crystals hardly bond.", "The joined cell has rearranged, moving an atom of Mg in Mg₂SiO₄ by 1.4 Å, and another search could end elsewhere."]}, "run_times": ["structure search with the learned potential PET-MAD and D3 (356 atoms): 2,415 s on 16 vCPUs (AMD EPYC).", "r²SCAN+rVV10 potentials and edges of a bulk crystal in our DFT code, 2 runs (28 to 40 atoms): 7 to 10 s each on 16 vCPUs (Intel Xeon).", "HSE06 band edges of a bulk crystal in our DFT code (40 atoms): 41 s on 60 vCPUs (AMD EPYC).", "HSE06 band edges of a bulk crystal in our DFT code (28 atoms): 14 s on 16 vCPUs (Intel Xeon).", "r²SCAN+rVV10 relaxation of a slab in our DFT code, 5 runs (160 to 356 atoms): 130 to 1,352 s each on 16 vCPUs (AMD EPYC, Intel Xeon).", "r²SCAN+rVV10 single point of a slab in our DFT code, 5 runs (160 to 356 atoms): 56 to 308 s each on 16 vCPUs (AMD EPYC)."]}